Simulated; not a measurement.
{"property": "how strain changes a point defect's energies", "host": "silicon", "formula": "Si", "defect": "a vacancy of Si paired with an interstitial Cl", "symbol": "v_Si–Cl_i", "method": "Plane-wave PAW DFT, in a supercell of 256 sites with one k-point away from Γ, Gaussian smearing of 0.01 eV and no symmetry, at 0 K and without vibrations, dispersion or spin–orbit coupling. Each charge starts from its own lowest site, structure and spin, which a search of many sites, rebonded shapes and random moves had found in r²SCAN and HSE06, without strain and with an older build. Other low shapes or spins were tried again here, and any that came lower was taken. HSE06 relaxed the atoms to 0.005 eV/Å without strain, and to 0.01 at each strain of the series. DD-r²SCAN and r²SCAN each moved the atoms again, without strain. Each method has its own lattice and elastic constants, and its cutoff's middle is 390 eV in HSE06, 450 eV in DD-r²SCAN and 450 eV in r²SCAN. DD-r²SCAN is a dielectric-dependent global hybrid on r²SCAN, whose 8.5% of exact exchange is the inverse of r²SCAN's optical permittivity. G₀W₀ gives only the slope of the host's gap, on r²SCAN's orbitals and lattice and among 6×6×6 k-points, and warned that its gap or screening isn't converged. Each relaxed cell was searched for lower electronic states, with an open shell's net spin held. A strained one starts from the unstrained structure and magnetic order, so another form may come lower under strain. Dipoles come from the stress less the perfect supercell's, averaged over the defect's own symmetry. Charged formation energies have Kumagai and Oba's correction, with r²SCAN's static permittivity and its slope in the strain. Their dipoles take the band edge's own slope, in place of the program's estimated offset.", "known_error": "Against measurements, and as a share of their mean size, HSE06 missed the volumes of 12 dopants in Si, Ge, GaAs and diamond by 20% on average, the pressure shifts of 16 levels in Si, Ge, GaAs and InP by 19%, and the traceless dipoles of 6 defects in Si and diamond by 26%, with every clear sign right. Most of those levels' shifts are largely the band's own. No other host was checked, and so no oxide or nitride.", "definitions": "Strain and stress are positive in tension. The conventional cell's a lies along x and its b in the plane of x and y, and tensors are listed as xx, yy, zz, yz, xz and xy. The elastic dipole is minus the formation energy's slope in the strain, with the atoms' chemical potentials fixed. The relaxation volume is that energy's slope in the pressure, where 1 Å³ is 6.24 meV/GPa. It's the crystal's change of volume at a fixed number of sites. An atom's listed neighbours are only its nearest, and may leave out bonds that are over about a tenth longer. So these volumes and the series leave out the new site that a vacancy's atom may take elsewhere, which its formation volume and enthalpy would include. A charged defect's values depend on where its electrons go, and have the Fermi level tied to the valence band's top unless they name the conduction band. Where a strain splits either edge, dipoles and slopes take its mean, while the series takes the highest valence state and the lowest conduction one. Under biaxial strain the crystal is a film on the named plane with a free face, and under uniaxial stress a bar along the named direction with free sides, both by linear elasticity. Slopes are for the printed orientation under each equivalent plane or direction. The series takes at each sign the one that lowers the energy most, as if the defect could turn. Each charge is oriented and turned by itself, so the difference of two charges' printed slopes needn't be a level's.", "notes": ["At the charge +1: Another spin lay close in the search, so the spin is uncertain.", "At the charge 0: Another spin lay close in the search, so the spin is uncertain.", "At a biaxial strain of -2% in HSE06, the charge 0 may have changed its form, as an atom moved 0.60 Å, its spin moved and its energy is 18 meV lower than the stresses account for."], "host_crystal": {"space_group": "Fd-3m", "a_b_c_Å": {"HSE06": [5.439, 5.439, 5.439], "DD-r²SCAN": [5.438, 5.438, 5.438], "r²SCAN": [5.444, 5.444, 5.444]}, "volume_per_atom_Å3": {"HSE06": 20.11, "DD-r²SCAN": 20.1, "r²SCAN": 20.17}, "bulk_modulus_GPa": {"HSE06": 98, "DD-r²SCAN": 99, "r²SCAN": 97}, "elastic_constants_in_HSE06_GPa": {"C11": 169, "C12": 63, "C44": 81}, "band_gap_eV": {"HSE06": 1.14, "DD-r²SCAN": 1.13, "r²SCAN": 0.77}, "gap_under_pressure_meV_per_GPa": {"HSE06": -17.8, "DD-r²SCAN": -17.0, "r²SCAN": -17.7, "G₀W₀": -15.4}, "dipole_to_add_per_unit_charge_for_the_conduction_band_in_HSE06_eV": [-1.7, -1.7, -1.7, 0.0, 0.0, 0.0]}, "states": [{"charge": 2, "net_spin_μB": 1, "structure_in_HSE06": {"point_group_within_0.04_Å": "mm2", "in_words": "One Cl has 2 Si at 2.43 Å, and lies 0.31 Å from a site of Si, which in the perfect crystal has 4 neighbours at a mean 2.35 Å. The host's other largest moves are Si by 0.42 Å and Si by 0.42 Å. The largest moments, in μB, are 0.21 on Si and 0.20 on Si.", "nearest_atoms_Å": ["Cl 0.00 0.00 0.00", "Si -1.48 -1.47 1.23", "Si 1.48 1.49 1.23", "Si 1.59 -1.59 -1.91", "Si -1.60 1.61 -1.91"]}, "Bader_charges_and_volumes_in_HSE06": "Cl -0.73 e and 26.2 Å³", "elastic_dipole_eV": {"HSE06": [6.0, 6.0, 8.2, 0.0, 0.0, -1.8], "DD-r²SCAN": [6.1, 6.1, 8.6, 0.0, 0.0, -1.8], "r²SCAN": [6.1, 6.1, 8.3, 0.0, 0.0, -1.5]}, "relaxation_volume_Å3": {"HSE06": 11.0, "DD-r²SCAN": 11.2, "r²SCAN": 11.4}, "relaxation_volume_with_the_Fermi_level_at_the_conduction_band_Å3": {"HSE06": 5.3, "DD-r²SCAN": 5.8, "r²SCAN": 5.7}, "slopes_of_the_formation_energy": {"meV_per_%_of_biaxial_strain": {"(0 0 1)": {"HSE06": -59, "DD-r²SCAN": -59, "r²SCAN": -62}, "(0 1 0), (1 0 0)": {"HSE06": -97, "DD-r²SCAN": -102, "r²SCAN": -100}}, "meV_per_%_of_strain_under_uniaxial_stress": {"[1 1 0]": {"HSE06": -9, "DD-r²SCAN": -9, "r²SCAN": -12}, "[1 -1 0], [1 0 -1], [0 1 1], [1 0 1], [0 1 -1]": {"HSE06": -46, "DD-r²SCAN": -48, "r²SCAN": -46}}}}, {"charge": 1, "net_spin_μB": 0, "structure_in_HSE06": {"point_group_within_0.04_Å": "mm2", "in_words": "One Cl has 2 Si at 2.35 Å, and lies 0.51 Å from a site of Si, which in the perfect crystal has 4 neighbours at a mean 2.35 Å. The host's other largest moves are Si by 0.36 Å and Si by 0.35 Å. The largest moments, in μB, are -0.40 on Si and 0.40 on Si.", "nearest_atoms_Å": ["Cl 0.00 0.00 0.00", "Si 1.48 -1.47 -1.07", "Si -1.47 1.47 -1.07", "Si 1.55 1.55 2.09", "Si -1.55 -1.55 2.09"]}, "elastic_dipole_eV": {"HSE06": [5.0, 5.0, 9.8, 0.0, 0.0, 2.5], "DD-r²SCAN": [5.1, 5.1, 10.0, 0.0, 0.0, 2.4], "r²SCAN": [5.1, 5.1, 9.1, 0.0, 0.0, 1.9]}, "relaxation_volume_Å3": {"HSE06": 10.9, "DD-r²SCAN": 11.0, "r²SCAN": 10.6}, "relaxation_volume_with_the_Fermi_level_at_the_conduction_band_Å3": {"HSE06": 8.0, "DD-r²SCAN": 8.2, "r²SCAN": 7.8}, "slopes_of_the_formation_energy": {"meV_per_%_of_biaxial_strain": {"(0 0 1)": {"HSE06": -28, "DD-r²SCAN": -29, "r²SCAN": -36}, "(0 1 0), (1 0 0)": {"HSE06": -111, "DD-r²SCAN": -114, "r²SCAN": -104}}, "meV_per_%_of_strain_under_uniaxial_stress": {"[1 1 0]": {"HSE06": -39, "DD-r²SCAN": -40, "r²SCAN": -37}, "[1 -1 0]": {"HSE06": 13, "DD-r²SCAN": 12, "r²SCAN": 4}, "[1 0 -1], [0 1 1], [1 0 1], [0 1 -1]": {"HSE06": -52, "DD-r²SCAN": -53, "r²SCAN": -49}}}}, {"charge": 0, "net_spin_μB": 1, "structure_in_HSE06": {"point_group_within_0.04_Å": "m", "in_words": "One Cl has 1 Si at 2.13 Å, and lies 0.56 Å from a site of Si, which in the perfect crystal has 4 neighbours at a mean 2.35 Å. The host's other largest moves are Si by 0.36 Å, Si by 0.32 Å, Si by 0.31 Å and Si by 0.31 Å. The largest moments, in μB, are 0.43 on Si, 0.43 on Si and -0.36 on Si.", "nearest_atoms_Å": ["Cl 0.00 0.00 0.00", "Si -1.14 1.28 1.28", "Si -1.13 -1.84 -1.84", "Si 1.97 1.25 -1.81", "Si 1.97 -1.82 1.25"]}, "elastic_dipole_eV": {"HSE06": [7.7, 7.4, 7.4, 1.0, -1.6, -1.6], "DD-r²SCAN": [7.8, 7.7, 7.7, 1.3, -1.7, -1.7], "r²SCAN": [7.4, 7.0, 7.0, 1.0, -1.6, -1.6]}, "relaxation_volume_Å3": {"HSE06": 12.2, "DD-r²SCAN": 12.5, "r²SCAN": 11.9}, "slopes_of_the_formation_energy": {"meV_per_%_of_biaxial_strain": {"(0 0 1), (0 1 0)": {"HSE06": -96, "DD-r²SCAN": -98, "r²SCAN": -93}, "(1 0 0)": {"HSE06": -91, "DD-r²SCAN": -96, "r²SCAN": -86}}, "meV_per_%_of_strain_under_uniaxial_stress": {"[1 1 0], [1 0 1]": {"HSE06": -28, "DD-r²SCAN": -28, "r²SCAN": -27}, "[1 -1 0], [1 0 -1]": {"HSE06": -62, "DD-r²SCAN": -64, "r²SCAN": -60}, "[0 1 1]": {"HSE06": -54, "DD-r²SCAN": -59, "r²SCAN": -52}, "[0 1 -1]": {"HSE06": -32, "DD-r²SCAN": -31, "r²SCAN": -29}}}}], "levels": [{"transition": "(+2/+1)", "notes": ["In r²SCAN it lies outside the gap."], "above_the_valence_band_eV": {"HSE06": 0.16, "DD-r²SCAN": 0.08, "r²SCAN": -0.08}, "growth_of_its_distance_from_the_valence_band_meV_per_GPa": {"HSE06": -1, "DD-r²SCAN": -2, "r²SCAN": -4}, "growth_of_its_distance_from_the_conduction_band_meV_per_GPa": {"HSE06": -17, "DD-r²SCAN": -15, "r²SCAN": -13}}, {"transition": "(+1/0)", "above_the_valence_band_eV": {"HSE06": 0.76, "DD-r²SCAN": 0.65, "r²SCAN": 0.47}, "growth_of_its_distance_from_the_valence_band_meV_per_GPa": {"HSE06": 9, "DD-r²SCAN": 9, "r²SCAN": 8}, "growth_of_its_distance_from_the_conduction_band_meV_per_GPa": {"HSE06": -26, "DD-r²SCAN": -26, "r²SCAN": -25}}], "agreement_of_the_methods": "Each of the defect's volumes and slopes has 3 methods. Of the 24 that aren't close to zero, they agree on every sign, and their range is a median 7% of the largest size. They agree on the order of the charges' volumes.", "series_in_HSE06": {"hydrostatic_pressure": {"volume_change_%": [-1.5, 0.0, 1.5], "pressure_GPa": [1.52, 0.0, -1.42], "band_gap_eV": [1.109, 1.136, 1.162], "charge_+2": {"change_in_formation_energy_meV": [101, 0, -104], "the_same_at_the_conduction_band_meV": [47, 0, -52], "mean_distance_from_Cl_to_its_2_nearest_Si_Å": [2.43, 2.429, 2.429]}, "charge_+1": {"change_in_formation_energy_meV": [99, 0, -102], "the_same_at_the_conduction_band_meV": [72, 0, -76], "mean_distance_from_Cl_to_its_2_nearest_Si_Å": [2.34, 2.345, 2.351]}, "charge_0": {"change_in_formation_energy_meV": [109, 0, -115], "mean_distance_from_Cl_to_its_1_nearest_Si_Å": [2.14, 2.135, 2.13]}, "(+2/+1)_above_the_valence_band_eV": [0.163, 0.165, 0.167], "(+1/0)_above_the_valence_band_eV": [0.768, 0.757, 0.744]}, "biaxial_strain_on_(0 0 1)_unless_another_is_named": {"strain_%": [-2.0, -1.0, 0.0, 1.0, 2.0], "stress_GPa": [-3.92, -1.9, 0.0, 1.8, 3.49], "volume_change_per_unit_strain": 1.26, "band_gap_eV": [0.89, 1.015, 1.136, 0.965, 0.799], "rise_of_the_valence_top_beyond_its_mean_slope_meV": [97, 46, 0, 86, 169], "what_spin–orbit_coupling_would_add_to_that_rise_meV": [0, 0, 0, -14, -16], "charge_+2": {"plane": ["(0 0 1)", "(0 0 1)", null, "(0 1 0)", "(0 1 0)"], "change_in_formation_energy_meV": [256, 138, 0, 60, 91], "the_same_at_the_conduction_band_meV": [-236, -104, 0, -282, -583], "mean_distance_from_Cl_to_its_2_nearest_Si_Å": [2.359, 2.392, 2.429, 2.414, 2.402]}, "charge_+1": {"plane": ["(0 0 1)", "(0 0 1)", null, "(0 1 0)", "(0 1 0)"], "change_in_formation_energy_meV": [87, 59, 0, -37, -96], "the_same_at_the_conduction_band_meV": [-159, -62, 0, -208, -433], "mean_distance_from_Cl_to_its_2_nearest_Si_Å": [2.296, 2.32, 2.345, 2.342, 2.343]}, "charge_0": {"plane": ["(1 0 0)", "(1 0 0)", null, "(0 0 1)", "(0 0 1)"], "change_in_formation_energy_meV": [8, 72, 0, -109, -242], "mean_distance_from_Cl_to_its_1_nearest_Si_Å": [2.25, 2.158, 2.135, 2.135, 2.135]}, "(+2/+1)_above_the_valence_band_eV": [-0.005, 0.085, 0.165, 0.068, -0.022], "notes": ["At -2% and +2%, (+2/+1) lies in the valence band, so the charge +2 isn't stable in the gap there, though the supercell holds it."], "(+1/0)_above_the_valence_band_eV": [0.678, 0.771, 0.757, 0.685, 0.611]}, "uniaxial_stress_along_[1 1 0]_unless_another_is_named": {"strain_%": [-1.0, 0.0, 1.0], "stress_GPa": [-1.76, 0.0, 1.7], "volume_change_per_unit_strain": 0.59, "band_gap_eV": [1.027, 1.136, 1.048], "rise_of_the_valence_top_beyond_its_mean_slope_meV": [74, 0, 40], "what_spin–orbit_coupling_would_add_to_that_rise_meV": [-13, 0, -5], "charge_+2": {"direction": ["[1 1 0]", null, "[1 -1 0]"], "change_in_formation_energy_meV": [152, 0, 25], "the_same_at_the_conduction_band_meV": [-66, 0, -151], "mean_distance_from_Cl_to_its_2_nearest_Si_Å": [2.398, 2.429, 2.429]}, "charge_+1": {"direction": ["[1 -1 0]", null, "[1 0 -1]"], "change_in_formation_energy_meV": [56, 0, -20], "the_same_at_the_conduction_band_meV": [-53, 0, -108], "mean_distance_from_Cl_to_its_2_nearest_Si_Å": [2.325, 2.345, 2.344]}, "charge_0": {"direction": ["[1 1 0]", null, "[1 -1 0]"], "change_in_formation_energy_meV": [17, 0, -67], "mean_distance_from_Cl_to_its_1_nearest_Si_Å": [2.131, 2.135, 2.132]}, "(+2/+1)_above_the_valence_band_eV": [0.069, 0.165, 0.12], "(+1/0)_above_the_valence_band_eV": [0.719, 0.757, 0.709]}}, "run_times": ["HSE06 relaxation and search for lower states of the perfect supercell, in the DFT code (256 atoms): 30 s on one H200.", "HSE06 relaxation and search for lower states, in the DFT code, 3 runs (256 atoms): 1,484 to 2,572 s each on 16 vCPUs (AMD EPYC, Intel Xeon).", "HSE06 relaxations and searches for lower states under strain of the perfect supercell, in the DFT code, 3 runs (256 atoms): 59 to 105 s each on one H100.", "HSE06 relaxations and searches for lower states under strain of the perfect supercell, in the DFT code, 4 runs (256 atoms): 56 to 110 s each on one H200.", "HSE06 relaxations and searches for lower states under strain, in the DFT code, 3 runs (256 atoms): 16,330 to 29,473 s each on 16 vCPUs (Intel Xeon).", "r²SCAN relaxation and search for lower states of the perfect supercell, in the DFT code (256 atoms): 158 s on 16 vCPUs (AMD EPYC).", "r²SCAN relaxation, in the DFT code, 4 runs (256 atoms): 203 to 708 s each on 8 vCPUs (AMD EPYC, Intel Xeon).", "HSE06 relaxation, in the DFT code, 4 runs (256 atoms): 483 to 1,489 s each on 16 vCPUs (AMD EPYC, AMD EPYC 9755, Intel Xeon).", "HSE06 relaxation and search for lower states, in the DFT code (256 atoms): 85 s on one H100.", "DD-r²SCAN relaxation and search for lower states of the perfect supercell, in the DFT code (256 atoms): 47 s on one H200.", "DD-r²SCAN relaxation and search for lower states, in the DFT code, 3 runs (256 atoms): 59 to 80 s each on one H100.", "r²SCAN relaxation and search for lower states, in the DFT code, 3 runs (256 atoms): 410 to 989 s each on 16 vCPUs (Intel Xeon)."]}